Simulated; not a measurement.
{"formula": "Fr3ZnBr5", "space_group": "I4/mcm", "property": "relaxed structure and formation energy", "method": {"name": "r²SCAN+rVV10", "program": "dft", "known_error": "On compounds with a large volume per atom in our tests, it missed measured formation enthalpies by 0.06 eV per atom and volumes by 1.7% on average."}, "notes": ["A learned potential took the relaxation's first steps, and DFT finished it. No distortion of lower symmetry was looked for, except any that an order of spins or orbitals brings, so the crystal may be unstable against one.", "The values with spin–orbit coupling rest on a further run, with no atom moved. All the others leave it out.", "The hull is built from a list of measured and predicted phases of these elements, in the same method. Most of those were relaxed by a learned potential and then loosely by DFT, which in a few left the potential's cell as it was.", "A label such as Fr1 counts that element's sites, in the structure's order.", "The formation energy is relative to bcc Fr (a calculated form, as the solid has never been made), hcp Zn and solid Br₂.", "Our list of phases has no other structure of this formula, so none was compared.", "Nearly all the compounds of Fr from which the hull is built are copies of like elements' compounds, so a missing competing phase is likelier than usual.", "Francium has no stable isotope, so this crystal is radioactive.", "The gap of a halide in r²SCAN+rVV10 is typically 25 to 35% too narrow, by our tests.", "With spin–orbit coupling a gap in r²SCAN+rVV10 is usually too narrow, so it needn't be nearer the real one than the gap without."], "values": {"formation_energy_eV_per_atom": -1.723, "energy_above_hull_meV_per_atom": 2, "band_gap_eV": 4.09, "gap_is_direct": true, "least_direct_gap_eV": 4.09, "density_g_per_cm3": 5.3, "volume_Å3_per_atom": 39.47, "magnetic_order": "none", "formation_energy_with_spin_orbit_eV_per_atom": -1.722, "band_gap_with_spin_orbit_eV": 3.94, "least_direct_gap_with_spin_orbit_eV": 3.94, "dimensions_of_bonding": 3, "is_polar": false, "nearest_neighbours_Å": {"Zn–Br": 2.4, "Fr–Br": 3.62}, "neighbours": {"Fr1": "10 Br (2 at 3.80 and 8 at 3.97 Å)", "Fr2": "8 Br (2 at 3.62, 2 at 3.64 and 4 at 3.79 Å)", "Zn": "4 Br at 2.40 Å [ZnBr₄ tetrahedron]", "Br1": "6 Fr (4 at 3.64 and 2 at 3.80 Å)", "Br2": "1 Zn at 2.40 Å and 5 Fr (1 at 3.62, 2 at 3.79 and 2 at 3.97 Å)"}, "lowest_mixture_of_other_formulas": [{"formula": "Fr2ZnBr4", "space_group": "Pnma", "share_of_atoms": 0.778, "formation_energy_eV_per_atom": -1.649, "structure_is_by_analogy": true}, {"formula": "FrBr", "space_group": "Pm-3m", "share_of_atoms": 0.222, "formation_energy_eV_per_atom": -1.992, "structure_is_by_analogy": true}], "energy_above_that_mixture_meV_per_atom": 2}, "structure": {"cell": {"a": 9.669, "c": 15.2}, "sites": [["Fr", "4a", 0, 0, 0.25], ["Fr", "8h", 0.1587, 0.6587, 0], ["Zn", "4b", 0, 0.5, 0.25], ["Br", "4c", 0, 0, 0], ["Br", "16l", 0.1434, 0.6434, 0.3416]], "relaxed_in": "r²SCAN+rVV10", "before_relaxation": {"source": "a guess, made by putting other elements into another crystal's structure, with its cell estimated from like compounds, by learned potentials and a fit to DFT's volumes", "space_group": "I4/mcm", "cell": {"a": 9.825, "c": 15.415}, "sites": [["Fr", "4a", 0, 0, 0.25], ["Fr", "8h", 0.1608, 0.6608, 0], ["Zn", "4b", 0, 0.5, 0.25], ["Br", "4c", 0, 0, 0], ["Br", "16l", 0.1421, 0.6421, 0.3436]]}}, "notes_on_the_results": {"notes": ["The relaxed crystal is itself among the listed phases, one built by analogy with a form of Cs₃ZnBr₅.", "No moments survive from a start with parallel spins.", "The band gap is direct, at Γ."]}, "run_times": {"relaxation_and_ground_state": ["The learned potential PET-MAD, first guess at the structure, which DFT may not use (18 atoms): 11 s on 4 vCPUs (Intel Xeon).", "r²SCAN+rVV10 single point, 2 runs (18 atoms): 53 s (2×2×2 k-mesh) and 3.4 min (16 k-points, spin-polarised) on 4 vCPUs (Intel Xeon).", "r²SCAN+rVV10 relaxation, 2 runs (18 atoms): 58 s (75 k-points, 2 steps) and 2.8 min (16 k-points, 8 steps) on 16 vCPUs (Intel Xeon).", "r²SCAN+rVV10 single point with band energies, 2 runs (18 atoms, 16 k-points): 21 s (bands at 17 k-points) and 52 s (bands at 32 k-points) on 16 vCPUs (Intel Xeon).", "r²SCAN+rVV10+SOC single point with band energies, 2 runs (18 atoms, 2×2×2 k-mesh): 2.6 min (bands at 8 k-points) and 10 min (with a search for the band edges over many further k-points) on 16 vCPUs (Intel Xeon).", "Together these used 5.0 vCPU-hours."]}}